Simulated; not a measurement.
{"formula": "Zr2Ta3Ru", "space_group": "P6_3/mmc", "property": "Bader charges", "method": {"name": "r²SCAN, with Bader's analysis of the density", "program": "our DFT code", "known_error": "In our tests on over 100 crystals, our DFT code's and VASP's mean charges of an element differed by 0.01 e in the median, and by about 0.3 e at most, in perchlorates, where our DFT code's match a calculation with all the electrons."}, "notes": ["A Bader charge is not an oxidation state: in a salt it's usually smaller, and in an alloy it also counts how the atoms share the space.", "Our own script averages the atoms' charges, and gives any maximum of the density on a bond between two like atoms of a non-metal or metalloid to those atoms.", "Electrons between the atoms, as in an electride, count as an atom's unless the density has a maximum there.", "The values leave out spin–orbit coupling."], "structure": {"cell": {"a": 5.616, "c": 8.469}, "sites": [["Zr", "4f", "1/3", "2/3", 0.0607], ["Ta", "6h", 0.8322, 0.6644, 0.25], ["Ru", "2a", 0, 0, 0]], "relaxed_in": "r²SCAN", "starting_structure": "a guess, made by putting other elements into another crystal's structure, and relaxing or resizing it with learned potentials"}, "values": {"mean_charges_e": {"Zr": 1.32, "Ta": -0.22, "Ru": -1.98}, "mean_basin_volumes_Å3": {"Zr": 15.7, "Ta": 20.2, "Ru": 23.6}}, "ground_state": {"method": "r²SCAN", "program": "our DFT code", "energy_above_hull_meV_per_atom": 0, "magnetic_order": "none"}, "run_times": {"this_property": ["Our DFT code, r²SCAN single point with Bader charges (12 atoms, 486 k-points): 41 s on 4 vCPUs (AMD EPYC)."]}}